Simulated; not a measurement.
{"film": "amorphous In–Ga oxide (In:Ga = 1:2)", "defect": "a doubly ionised oxygen vacancy", "series": "Oxygen vacancies in whole cells of amorphous In–Ga–Zn oxides, from film to film", "method": "Plane-wave PAW DFT in our DFT code, at the one k-point (¼, ¼, ¼) and at the film's own fixed lattice. r²SCAN found the structures, with the middle of a smooth cutoff at 330 eV in the searches and then at 540 eV. HSE06, DD-PBE0 and HISS are single points at those structures, at 510 eV. DD-PBE0 has 1/ε∞ = 0.284 of exact exchange, by the film's calculated ε∞, and HISS is a double range-separated hybrid. An even number of electrons was relaxed without spin, and then tested for a lower magnetic state in r²SCAN, but not in the hybrids. \"HSE06, relaxed\" has each structure converged again in HSE06. The search alone was at the k-point (½, ½, ½). A site is named by the metals about its O in the perfect film. A vacancy's site is the O's place that is left over when all O are matched to those by the least movement. The vacancy was relaxed at every O, and again with each near O halfway into it. Further starts came from a learned potential, which relaxed nine hard shakes at every O, and annealed the 16 lowest sites for 16 ps at up to 900 K. The neutral vacancy was relaxed at every O and about the lowest ionised forms, with metals drawn together, but had no anneal of its own, which may raise the level. A neutral form counts only if it keeps its electrons, though one that gives them to the conduction band may lie lower. A minimum or a hop wasn't kept if its atoms that move over 0.5 Å (16 or more, for a neutral form) form a chain across the cell, and so join their own images. A glass can relax for good when it's disturbed. So at low or limiting minima the defect was undone and the film relaxed, and any gain of over 0.05 eV was added back there, and at each minimum that is nearer to that film than to the first. That test can miss a gain, so a low site may still owe some of its depth to one. It can also find a gain that a form hadn't taken, which puts that form too high. A vacancy's O was put back in its own place and in other holes, 24 of them for the lowest sites. Hops between those minima were then tried in rounds, the likeliest to carry the flow first, by nudged elastic bands, and each saddle was converged and relaxed down both sides. It gets the lesser of their gains, and lies no lower than either. A converged elastic band also joins its own ends, at its top, and a low one that failed to was run longer, with twice the images. A band can step over a narrow saddle or a gain, or pass through a minimum or a hop that spans the cell, and so may join its ends too low. A minimum's chain across the cell was counted from the first film. But once the search had ended, up to two refused minima of charge +2 were tested further, if they lay over 0.05 eV under the lowest and had no chain as counted from a film that had relaxed for good. Each was kept if it stayed that low after more tests for a gain, and also after allowing for its change against plain vacancies in a cell four times as large. A gain that those tests found was also added back at any kept minimum that is nearer to its film than to every earlier one. The long-range barrier is the top of the lowest way that was found from a site to its own periodic image, over the cell's lowest site, without the zero-point energy. The diffusivity D is that of one defect in equilibrium on the whole periodic network, as the mean of three axes. The search aims at the lowest way in any direction, so D is often that of one channel, which repeats from cell to cell. Rates are from harmonic transition-state theory with quantum modes and no thermal expansion, times Skodje and Truhlar's tunnelling factor for a parabolic barrier. A prefactor is one saddle's rate divided by exp(−barrier/kT), so it includes the zero-point energy, which the barrier leaves out. Every method's rate has r²SCAN's prefactor, in which any other mode within 15 cm⁻¹ of zero counts as 15. The modes are the whole cell's, at the search's settings. A site's share of the time includes its vibrations' free energy, and a rate from the lowest site counts only for that site's share. Only the sites and saddles that matter most were converged at 540 eV, and have their own hybrids and modes. The rest keep the search's energies, moved as those moved on average, though a hybrid can reorder them by a few tenths of an eV. A linear fit of ours, of the hybrids' energies to interatomic distances, then picked any further minima of charge +2 that a hybrid might put under the lowest, and up to three of those were converged too. One was passed over if it lay in another relaxed film, or if its own or a neighbour's undoing showed a gain in r²SCAN, or by that fit one of over half its depth in a hybrid. No value is the fit's. It also picked saddles to converge, where their assumed heights made a hybrid's way across seem too low or too high. A step's free energy is never taken as lower than that of either end. Where unconverged minima more than halved D in that way, the weightiest were converged too. A missed hop would make D too low, and a missed deeper site too high. A real film also has rarer and deeper sites than one cell, and other defects that trap, so fewer defects should move more slowly there. A formation energy has the Fermi level at the same method's conduction edge, with the atoms at rest, counts O from ½O₂ and H from ½H₂, and has Kumagai and Oba's correction for a charge's images, as the mean over the cell's converged structures at that charge. The level is the Fermi level at which the lowest forms that were found at the two charges tie, wherever they lie in the cell. It's counted from that edge, so one in the gap is negative. D is the vacancy's, as the net flow of O that it carries, and not a tracer's. D at the edge is for the Fermi level at the conduction edge, if the ionised vacancy freely becomes the cell's lowest neutral one, which is assumed not to move. That one's hops would raise it, and a lower neutral form would lower it. It leaves out the charge +1, and the change in vibrations between those two. In, Ga and Zn count as bonded to O within 2.65, 2.35 and 2.5 Å, and to H within 2.45, 2.2 and 2.25. A bond to O is broken or made if it passes that by 0.15 Å on both sides.", "film's_making": "The film is modelled by 8 cubic, periodic and stoichiometric cells of 180 atoms, with no surface and no hydrogen of their own. A learned potential cooled each from a melt, at 10 K/ps from 1,900 to 700 K, at no pressure. r²SCAN relaxed the cells to zero pressure, though a cube keeps a shear stress of about 1 GPa, and aged them: it put a vacancy (neutral, and +2) or a proton at each O, or a hydride beside each metal atom, relaxed, undid that and relaxed again, and kept any form that was over 0.04 eV lower with no O–O or metal–metal bond. A wider search can still find lower ones. A sputtered or ALD film isn't made so, and its structure may differ.", "known_errors": "An ionised vacancy's change fills much of so small a cell, so one cell's figures are rough. In six cells of different compositions, r²SCAN's search went on with more starts at every O, about 65% more hops and a longer anneal at 1,000 K. That found a lower way across in three, by 0.10 to 0.32 eV, and moved the barrier by 0.13 eV (root mean square; 9%) and D at 300 °C by 0.9 of a decade. In 12 cells the lowest site and the two weightiest saddles were converged again in a cell eight times as large, in r²SCAN at the lower cutoff and with no new search. The heights of 19 saddles moved by 0.27 eV (root mean square; 19% of the mean barrier), and by up to 0.8, while 5 didn't converge. None of those cells was of lowered density. A minimum that is nearer to several relaxed films than to the first takes the greatest of their gains, which may be too much. At the search's own sites every method takes r²SCAN's gain, which the lowest has in about a third of the cells. Some of a site's depth in a hybrid may be a gain of the film's that r²SCAN lacks. The remaining tests were of single hops in such films. At the full cutoff and with opposite finite differences, 12 hops' r²SCAN prefactors moved by 0.08 of a decade (root mean square; 20%), but the harmonic approximation itself wasn't tested. At the same structures, 31 r²SCAN barriers differed in VASP by 0.05 eV (root mean square; 6%). Against the RPA at the same structures, 36 barriers of defects with H were on average 12% lower in r²SCAN, and 7 to 8% in HSE06 and DD-PBE0, while HISS's scattered by 12%. For 24 of bare vacancies, the root mean square difference was 5% in HSE06 and DD-PBE0, 10% in r²SCAN and 14% in HISS.", "lab_check": "We found no measured barrier or rate that is known to be this defect's, so these values are unchecked. Models of films' anneals and transistors' drift that were built on like calculations have missed their tests against measurements.", "cell": {"name": "cell 3", "atoms": "In24 Ga48 O108", "side_Å": 12.97, "film's_density_g/cm³": 5.82, "defects_per_cm³": "5e+20"}, "search": "835 relaxations and 630 tried hops gave 523 minima and 294 saddles that were kept. Of those, 10 sites and 17 tops were converged at 540 eV and kept, which in r²SCAN at 300 °C have 95% of the defect's time and 63% of the resistance. The main ones are given.", "lowest_sites": [{"site": "O 125 (InGa2)", "film's_change": {"furthest_move": "O by 1.11 Å", "move_over_0.5_Å": "8 O, 4 Ga and 2 In", "bonds_broken": "2 In–O and 4 Ga–O", "bonds_made": "3 In–O and 7 Ga–O"}, "over_the_lowest_eV": {"r²SCAN": 0.0, "HSE06": 0.0, "DD-PBE0": 0.0, "HISS": 0.28, "HSE06, relaxed": 0.0}, "share_of_the_defect's_time_in_r²SCAN": {"100 °C": "97%", "400 °C": "58%"}}, {"site": "O 164 (InGa2)", "film's_change": {"furthest_move": "O by 1.15 Å", "move_over_0.5_Å": "7 O, 4 Ga and 3 In", "bonds_broken": "5 In–O and 3 Ga–O", "bonds_made": "6 In–O and 5 Ga–O"}, "over_the_lowest_eV": {"r²SCAN": 0.16, "HSE06": 0.12, "DD-PBE0": 0.08, "HISS": 0.23, "HSE06, relaxed": 0.11}, "share_of_the_defect's_time_in_r²SCAN": {"100 °C": "0%", "400 °C": "3%"}}, {"site": "O 112 (InGa2)", "film's_change": {"furthest_move": "O by 1.33 Å", "move_over_0.5_Å": "11 O, 2 Ga and 3 In", "bonds_broken": "6 In–O and 5 Ga–O", "bonds_made": "7 In–O and 6 Ga–O"}, "over_the_lowest_eV": {"r²SCAN": 0.23, "HSE06": 0.11, "DD-PBE0": 0.03, "HISS": 0.0, "HSE06, relaxed": 0.1}, "share_of_the_defect's_time_in_r²SCAN": {"100 °C": "0%", "400 °C": "0%"}, "notes": ["The fit picked this site."]}], "lowest_way_across_in_r²SCAN": {"steps": 22, "sites": "O 122 (InGa2), O 164 (InGa2), O 125 (InGa2), O 162 (In2Ga), O 86 (InGa2), O 138 (Ga3), O 84 (InGa2), O 122 (InGa2)"}, "limiting_steps": [{"step": "the film rearranges about the defect", "top": "a saddle", "sites": ["InGa2", "InGa2"], "O_moves_Å": 0.76, "film's_change": {"furthest_move": "In by 0.82 Å", "move_over_0.5_Å": "1 In, 1 O and 1 Ga", "bonds_broken": "1 In–O and 1 Ga–O", "bonds_made": "3 In–O and 2 Ga–O"}, "moving_O's_metals": "Ga at 1.87 Å (5 O), Ga at 2.18 Å (6 O), In at 2.19 Å (7 O)", "atoms_within_3.5_Å_of_the_moving_O_xyz": "O 0.00 0.00 0.00; Ga -0.82 -1.65 0.32; Ga 0.85 1.69 -1.08; In 0.93 0.52 1.91; O 0.34 2.53 0.51; O 0.00 -1.55 2.20; O 2.49 1.07 0.42; O -1.09 1.04 2.45; O -2.09 -1.76 -1.05; In -1.70 2.23 0.92; O 1.09 0.73 -2.68; O 0.50 -3.19 0.21; O 0.38 -2.28 -2.32; Ga -2.84 -0.17 -1.62; O -3.11 1.12 -0.25; O -0.63 2.64 -2.07; Ga 3.45 -0.32 -0.27", "imaginary_wavenumber_cm⁻¹": 37, "over_the_lowest_site_eV": {"r²SCAN": 1.02, "HSE06": 0.99, "DD-PBE0": 0.96, "HISS": 1.03}, "prefactor_from_r²SCAN's_lowest_site_THz": {"100 °C": 59.0, "200 °C": 79.0, "300 °C": 92.0, "400 °C": 100.0}, "share_of_the_network's_resistance_in_r²SCAN": {"100 °C": "41%", "400 °C": "31%"}, "sets_the_barrier_in": ["r²SCAN"], "notes": ["Here, a run in relaxed HSE06 failed."]}, {"step": "one O shifts, by under 1.5 Å", "top": "a saddle", "sites": ["InGa2"], "O_moves_Å": 0.8, "film's_change": {"furthest_move": "O by 0.80 Å", "move_over_0.5_Å": "1 O", "bonds_broken": "1 Ga–O", "bonds_made": "1 Ga–O"}, "moving_O's_metals": "Ga at 1.85 Å (4 O), In at 2.17 Å (7 O)", "atoms_within_3.5_Å_of_the_moving_O_xyz": "O 0.00 0.00 0.00; Ga -1.27 -1.33 0.21; In 0.22 0.85 1.99; Ga 0.07 2.09 -1.13; Ga 2.40 -0.07 -0.08; O 1.90 1.47 0.73; O -0.95 -1.42 2.14; O -0.54 2.67 0.53; O 0.19 1.00 -2.63; O 2.23 -1.95 -0.20; O -0.46 -2.03 -2.18; O -0.29 -3.04 0.24; Ga 0.94 -2.75 -1.21; O -2.77 -1.36 -0.85; O -1.87 1.14 2.40; Ga 0.36 -2.81 1.97", "imaginary_wavenumber_cm⁻¹": 73, "over_the_lowest_site_eV": {"r²SCAN": 1.01, "HSE06": 0.95, "DD-PBE0": 0.91, "HISS": 0.97, "HSE06, relaxed": 0.95}, "prefactor_from_r²SCAN's_lowest_site_THz": {"100 °C": 18.0, "200 °C": 23.0, "300 °C": 26.0, "400 °C": 29.0}, "share_of_the_network's_resistance_in_r²SCAN": {"100 °C": "16%", "400 °C": "5%"}}, {"step": "the film rearranges about the defect", "top": "a saddle", "sites": ["InGa2"], "O_moves_Å": 0.49, "film's_change": {"furthest_move": "Ga by 1.00 Å", "move_over_0.5_Å": "1 Ga", "bonds_broken": "1 In–O and 1 Ga–O", "bonds_made": "2 Ga–O"}, "moving_O's_metals": "Ga at 1.84 Å (5 O), Ga at 1.96 Å (6 O), In at 2.37 Å (7 O)", "atoms_within_3.5_Å_of_the_moving_O_xyz": "O 0.00 0.00 0.00; Ga 0.64 -1.51 0.82; Ga 0.12 1.40 1.37; In -1.91 0.87 -1.09; Ga 2.25 0.68 -0.88; O 1.54 2.10 -0.04; O 1.32 -0.03 2.25; O -1.11 2.44 0.31; O 0.12 -2.66 -0.59; O -0.28 1.39 -2.48; O -2.65 -1.10 -0.55; O -1.13 0.56 2.71; O 2.09 -0.44 -2.30; Ga -1.60 -2.54 -1.06; O -0.42 -2.25 2.25; O 3.31 -0.15 0.31; Ga 0.61 0.07 -3.34", "imaginary_wavenumber_cm⁻¹": 130, "over_the_lowest_site_eV": {"r²SCAN": 1.09, "HSE06": 1.0, "DD-PBE0": 0.96, "HISS": 0.99, "HSE06, relaxed": 1.0}, "prefactor_from_r²SCAN's_lowest_site_THz": {"100 °C": 6.6, "200 °C": 9.8, "300 °C": 12.0, "400 °C": 14.0}, "share_of_the_network's_resistance_in_r²SCAN": {"100 °C": "3%", "400 °C": "5%"}}, {"step": "O moves into the vacancy", "top": "a saddle", "sites": ["InGa2", "InGa2"], "O_moves_Å": 1.58, "film's_change": {"furthest_move": "O by 1.64 Å", "move_over_0.5_Å": "2 O and 2 Ga", "bonds_broken": "2 In–O and 3 Ga–O", "bonds_made": "3 In–O and 3 Ga–O"}, "moving_O's_metals": "Ga at 1.86 Å (4 O), In at 2.06 Å (6 O), In at 2.37 Å (7 O)", "atoms_within_3.5_Å_of_the_moving_O_xyz": "O 0.00 0.00 0.00; Ga 0.14 1.83 0.30; In 1.19 -0.52 -1.60; In -0.23 -2.05 1.17; Ga -2.27 0.24 1.08; Ga 2.30 -0.15 1.18; O -2.21 -1.41 0.29; O 1.61 1.62 1.44; O 2.03 -1.79 0.21; O -1.59 2.00 0.97; O 1.01 2.55 -1.17; O -1.41 -0.70 2.54; O 1.22 -0.98 2.56; O 3.00 0.66 -0.75; O 0.25 -2.31 -2.37", "imaginary_wavenumber_cm⁻¹": 67, "over_the_lowest_site_eV": {"r²SCAN": 1.02, "HSE06": 1.15, "DD-PBE0": 1.19, "HISS": 1.6, "HSE06, relaxed": 1.14}, "prefactor_from_r²SCAN's_lowest_site_THz": {"100 °C": 4000.0, "200 °C": 3400.0, "300 °C": 3100.0, "400 °C": 3000.0}, "share_of_the_network's_resistance_in_r²SCAN": {"100 °C": "0%", "400 °C": "0%"}, "sets_the_barrier_in": ["HSE06", "DD-PBE0", "HISS", "HSE06, relaxed"]}], "long-range_barrier_eV": {"r²SCAN": 1.02, "HSE06": 1.15, "DD-PBE0": 1.19, "HISS": 1.6, "HSE06, relaxed": 1.14}, "its_range_across_methods": {"eV": 0.57, "percent_of_their_mean": 47}, "that_barrier_plus_the_lowest_site's_formation_energy_eV": {"r²SCAN": 3.36, "HSE06": 3.66, "DD-PBE0": 4.62, "HISS": 4.92, "HSE06, relaxed": 3.71}, "plainly_relaxed_vacancies_over_the_lowest_site_in_r²SCAN_eV": {"least": 0.25, "median": 1.63}, "level_(+2/0)_between_the_lowest_forms,_from_the_conduction_edge_eV": {"r²SCAN": 0.35, "HSE06": 0.15, "DD-PBE0": -0.27, "HISS": -0.09, "HSE06, relaxed": 0.12}, "diffusivity": {"100 °C": {"log10_of_D_in_cm²/s": {"r²SCAN": -14.7, "HSE06": -14.8, "DD-PBE0": -15.1, "HISS": -19.4, "HSE06, relaxed": -14.7}, "range_in_decades": 4.8, "log10_of_D_at_the_edge": {"r²SCAN": -14.7, "HSE06": -14.8, "DD-PBE0": -22.3, "HISS": -22.8, "HSE06, relaxed": -14.7}}, "200 °C": {"log10_of_D_in_cm²/s": {"r²SCAN": -11.6, "HSE06": -11.8, "DD-PBE0": -12.0, "HISS": -15.1, "HSE06, relaxed": -11.8}, "range_in_decades": 3.5, "log10_of_D_at_the_edge": {"r²SCAN": -11.6, "HSE06": -11.8, "DD-PBE0": -17.4, "HISS": -17.9, "HSE06, relaxed": -11.8}}, "300 °C": {"log10_of_D_in_cm²/s": {"r²SCAN": -9.7, "HSE06": -9.9, "DD-PBE0": -10.0, "HISS": -12.3, "HSE06, relaxed": -9.9}, "range_in_decades": 2.6, "log10_of_D_at_the_edge": {"r²SCAN": -9.7, "HSE06": -9.9, "HSE06, relaxed": -9.9}}, "400 °C": {"log10_of_D_in_cm²/s": {"r²SCAN": -8.5, "HSE06": -8.7, "DD-PBE0": -8.7, "HISS": -10.4, "HSE06, relaxed": -8.7}, "range_in_decades": 2.0, "log10_of_D_at_the_edge": {"r²SCAN": -8.5, "HSE06": -8.7, "DD-PBE0": -12.2, "HISS": -12.4, "HSE06, relaxed": -8.7}}}, "Arrhenius_fit_of_D": {"activation_energy_eV": {"r²SCAN": 1.03, "HSE06": 1.01, "DD-PBE0": 1.06, "HISS": 1.5, "HSE06, relaxed": 0.99}, "log10_of_D0_in_cm²/s": {"r²SCAN": -0.7, "HSE06": -1.0, "DD-PBE0": -0.8, "HISS": 0.8, "HSE06, relaxed": -1.2}}, "notes": ["In the search, the defect was undone at 52 minima of charge +2, and the film gained under 0.05 eV at each.", "Of the minima that the fit picked, 3 were converged and kept.", "At 1 of the converged sites and tops the run in relaxed HSE06 failed or moved away, so the HSE06 single point stands in, plus the others' mean change on relaxing."], "run_times": ["rough r²SCAN relaxations of a search, in our DFT code, 149 runs (180 atoms): 71 to 1,728 s each on 4 vCPUs (AMD EPYC, Intel Xeon).", "rough r²SCAN searches for saddles, from guesses or nudged elastic bands, with their descents, in our DFT code, 345 runs (179 atoms): 132 to 5,604 s each on 4 vCPUs (AMD EPYC, Intel Xeon).", "rough r²SCAN searches for saddles, from guesses or nudged elastic bands, with their descents, in our DFT code, 45 runs (179 atoms): 30 to 137 s each on one H200.", "rough r²SCAN relaxations of a search, in our DFT code, 22 runs (180 atoms): 8 to 25 s each on one H200.", "rough r²SCAN nudged elastic bands with twice the images, and their saddles and descents, in our DFT code, 2 runs (179 atoms): 308 to 961 s each on 8 vCPUs (AMD EPYC, Intel Xeon).", "rough r²SCAN relaxations of a search, in our DFT code, 14 runs (180 atoms): 49 to 699 s each on 8 vCPUs (AMD EPYC, Intel Xeon).", "r²SCAN relaxation and single point, in our DFT code, 10 runs (179 atoms): 180 to 1,052 s each on 8 vCPUs (AMD EPYC, Intel Xeon).", "single points in HSE06, DD-PBE0, HISS, with the search for lower states, in our DFT code, 27 runs (179 atoms): 39 to 58 s each on one H100.", "HSE06 relaxation and single point, in our DFT code, 10 runs (179 atoms): 21 to 28 s each on one H100.", "the whole cell's rough r²SCAN force constants, by finite differences, in our DFT code, 19 runs (179 atoms): 129 to 175 s each on one H100.", "the whole cell's rough r²SCAN force constants, by finite differences, in our DFT code, 8 runs (179 atoms): 6,901 to 19,810 s each on 4 vCPUs (AMD EPYC, Intel Xeon).", "r²SCAN saddle search and single point, in our DFT code, 17 runs (179 atoms): 211 to 1,277 s each on 8 vCPUs (AMD EPYC, Intel Xeon).", "HSE06 saddle search and single point, in our DFT code, 16 runs (179 atoms): 29 to 41 s each on one H100.", "the molecule O₂ in each method, in our DFT code (2 atoms): 44 s on one H200."]}